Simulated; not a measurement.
{"reaction": "TiHBr3 + SiH4 → TiH2Br2 + SiH3Br", "what": "Exchange of ligands in the gas: Br on Ti changes places with H on the Si of SiH4.", "about": "One reaction of two uncharged molecules in the gas. The first is a precursor for atomic layer or chemical vapour deposition, a fragment of one or the product of its earlier exchanges, and the other a co-reactant, etchant, by-product or radical that it may meet. Such reactions run where doses overlap, and are only analogues of those on a surface. The reaction was listed by rule, so the same pair may react faster in another way, and its molecules may never have been made. Each is taken as a monomer, though some, such as BH3 and many of Al's, dimerise. Formulas show which atoms are joined, and no multiple bonds.", "method": {"program": "PySCF 2.15.1, in Gaussian basis sets with density fitting. Elements beyond Kr have scalar-relativistic core potentials, and lighter ones no relativity.", "search": "The learned potential OrbMol-v2 searched each molecule's shapes, conformers and spins. It sought the path from random guesses with the bonds half made, and by drawing the free molecules together, and followed each saddle down on both sides. Isomers of one complex are taken to interconvert freely.", "structures": "The lowest few forms of each molecule and the lowest path's saddles were relaxed in ωB97X-D3(BJ), in def2-TZVP with def2-SVP on C and H. So were that path's intermediates, and the reactants' complex and the deepest one where the potential binds them by over 34 kJ/mol, in one whole spin. That functional also gave the harmonic vibrations (by finite differences), the dipoles, the Mayer bond orders and the Hirshfeld charges, whose free atoms are spherical, spin-restricted Hartree–Fock ones.", "energies": "Single points on those structures in def2-TZVPD, with no counterpoise correction. ωB97M-V is the main method, and each molecule has the spin that is lowest in it. Open shells are unrestricted, and so is a singlet saddle, pair's complex or molecule with a partly filled d shell, where ωB97X-D3(BJ) finds that lower. Those states were tested for stability only in that functional, from which the others start. The d⁰ molecules of Cr, Ru and Os were tested too, unless a doubt says otherwise, but are taken as open shells only where all four functionals prefer that by 8 kJ/mol or more, since exact exchange favours it. Other singlet molecules are restricted and untested. r²SCAN has no exact exchange, and usually puts barriers too low. Spin–orbit coupling is left out, but for the levels of free O, OH and halogen atoms, which are from separate first-order PBE0 runs in our DFT code.", "CCSD(T)": "On restricted Hartree–Fock orbitals with a frozen core, in def2-TZVPP, plus MP2's change on going to def2-QZVPP. It isn't extrapolated to a complete basis. Transition metals' outer s and p shells, and the d shells of Ga to Br and In to I, are correlated in these valence bases with no counterpoise correction, which overbinds their saddles and complexes (by up to 26 kJ/mol, or 39%, in a few tests in MP2).", "thermal_terms": "Ideal gases at 1 bar, of rigid rotors with unscaled harmonic vibrations, each in one conformer. The entropy of modes under about 100 cm⁻¹ is damped by Grimme's formula. All the methods share these terms.", "rates": "Transition-state theory from the free reactants over each saddle, with Eckart's tunnelling. That is in series with their meeting, as hard spheres 5 Å across, and with the products' parting, by detailed balance with such a meeting (or for a single product, with its falling apart at kT/h). They're forward rates, in the limit of high pressure, with any complex in a steady state. An error of 10 kJ/mol changes one eightfold at 300 °C. The shared entropies' error can be tenfold too, and isn't in the spread."}, "known_errors": ["Against measurements on small molecules, ωB97M-V missed three of our five marks. Its reaction enthalpies are off by 7 kJ/mol on average (8%) in 27 cases with no transition metal, which passed, and by 20 (24%) in 14 with one, which missed. Its 16 rates of abstraction are off threefold on average, which passed. Its 12 other rates are off twentyfold, and their changes between like cases by 106%, which missed. The worst are its only two of transition metals: Ti(NMe2)4 with NH3 is ten million times too slow, for no known reason, and Fe(CO)4 with H2, which changes spin, 20,000 times too fast. Its 20 activation energies are off by 7 kJ/mol (42%), which missed. In that order CCSD(T), which lacks that Ti case, is off by 6%, 16%, elevenfold, eightfold and 21%. Four more cases have no calculated rate. Nearly all the rates are of silanes and germanes, and none is of Mo, W, Ru, Rh or Ir, nor of an exchange between centres, a silylation, an addition to an oxo or a transfer of O.", "In 47 random cases with a rate, most of them small, a separate search from other random starts gave one over ten times higher in 1 (2%), by 300,000 times, and over ten times lower in 2.", "DFT refines only the potential's lowest saddle for a stage, unless that fails. "], "molecules": {"TiHBr3": {"spin": "singlet", "reacting_bonds": ["Ti–Br 2.30 Å, order 1.20"], "dipole_D": 0.13, "symmetry_number": 3}, "SiH4": {"spin": "singlet", "reacting_bonds": ["Si–H 1.48 Å, order 0.96"], "charges_e": ["Si +0.29"], "dipole_D": 0.0, "symmetry_number": 12}, "TiH2Br2": {"spin": "singlet", "reacting_bonds": ["Ti–H 1.67 Å, order 0.97"], "dipole_D": 0.24, "symmetry_number": 2}, "SiH3Br": {"spin": "singlet", "reacting_bonds": ["Si–Br 2.21 Å, order 1.13"], "charges_e": ["Si +0.31"], "dipole_D": 1.37, "symmetry_number": 3}}, "reaction_enthalpy_at_298_K_kJ_mol": {"ωB97M-V": 104.4, "PW6B95-D3(BJ)": 117.2, "PBE0-D3(BJ)": 116.0, "r²SCAN-D4": 125.9, "CCSD(T)": 124.6, "range": "21.5 kJ/mol, 18% of their mean size", "signs": "agree"}, "of_which_zero_point_kJ_mol": -2.3, "reaction_entropy_at_298_K_J_mol_K": 23.3, "ωB97M-V_reaction_free_energy_at_1_bar_kJ_mol": {"100 °C": 95.2, "200 °C": 92.1, "300 °C": 88.8, "400 °C": 85.3}, "paths": [{"whole_spin": "singlet", "tries": 192, "path": "The lowest found. A lower one may exist.", "stages": [{"saddle_between": "the reactants' complex and the products' complex, by descents in DFT", "imaginary_mode_cm-1": "229i", "enthalpy_over_the_free_reactants_at_298_K_kJ_mol": {"ωB97M-V": 93.1, "PW6B95-D3(BJ)": 86.2, "PBE0-D3(BJ)": 78.0, "r²SCAN-D4": 88.1, "CCSD(T)": 92.7, "range": "15.1 kJ/mol, 17% of their mean size", "signs": "agree"}, "of_which_zero_point_kJ_mol": 6.1, "entropy_at_298_K_J_mol_K": -134.9, "parting": ["Ti–Br 2.50 Å, order 0.69", "Si–H 1.70 Å, order 0.39"], "forming": ["Ti–H 1.72 Å, order 0.54", "Si–Br 2.52 Å, order 0.59"], "other_bonds_between_the_two": ["Ti–Si 2.94 Å, order 0.28"], "charge_on_the_first_reactants_atoms_e": -0.03, "structure_Å": "Ti 0.00 0.00 0.00; Br 0.70 0.44 2.36; Br 1.83 0.41 -1.36; Br -1.89 1.30 -0.31; H -0.62 -1.29 -0.81; Si 1.09 -2.00 1.85; H 2.16 -1.88 2.88; H 0.04 -2.87 2.41; H 1.81 -2.55 0.67; H -0.10 -1.56 0.73"}], "lowest_complexes_found": [{"what": "the products' complex", "enthalpy_over_the_free_reactants_at_298_K_kJ_mol": {"ωB97M-V": 63.9, "PW6B95-D3(BJ)": 75.1, "PBE0-D3(BJ)": 70.6, "r²SCAN-D4": 91.7, "range": "27.8 kJ/mol, 37% of their mean size", "signs": "agree"}, "entropy_at_298_K_J_mol_K": -122.6, "parting": ["Ti–Br 2.65 Å, order 0.44", "Si–H 2.58 Å, order 0.05"], "forming": ["Ti–H 1.66 Å, order 0.84", "Si–Br 2.26 Å, order 0.94"], "charge_on_the_first_reactants_atoms_e": -0.1}]}], "rates": {"°C": [100, 200, 300, 400], "log10_rate_constant_cm3_per_molecule_and_s": {"ωB97M-V": [-26.6, -23.7, -21.8, -20.5], "PW6B95-D3(BJ)": [-25.7, -23.0, -21.2, -19.9], "PBE0-D3(BJ)": [-24.8, -22.1, -20.4, -19.3], "r²SCAN-D4": [-26.2, -23.2, -21.4, -20.1], "CCSD(T)": [-26.6, -23.7, -21.8, -20.4], "range": [1.8, 1.6, 1.4, 1.2]}, "ωB97M-V_log10_chance_per_collision": [-17.2, -14.4, -12.5, -11.2], "ωB97M-V_limited_at_300_°C_by": "a saddle", "ωB97M-V_tunnelling_factor_at_the_highest_saddle": [1.0, 1.0, 1.0, 1.0]}, "run_times": ["search over shapes, conformers and spins, with the learned potential OrbMol-v2, 4 runs (5 atoms): 13 to 19 s each on 4 vCPUs (AMD EPYC, Intel Xeon).", "ωB97X-D3(BJ) relaxations and vibrations, and single points in four functionals, in PySCF, 2 runs (5 atoms): 139 to 195 s each on 8 vCPUs (AMD EPYC, Intel Xeon).", "ωB97X-D3(BJ) relaxations and vibrations, and single points in four functionals, in PySCF, 2 runs (5 atoms): 24 to 60 s each on 4 vCPUs (AMD EPYC).", "search for a reaction's path, with the learned potential OrbMol-v2, 2 runs (10 atoms): 178 to 347 s each on 16 vCPUs (AMD EPYC).", "ωB97X-D3(BJ) saddle search and vibrations, and single points in four functionals, in PySCF (10 atoms): 2,276 s on 8 vCPUs (AMD EPYC).", "ωB97X-D3(BJ) relaxation of a complex, its vibrations, and single points in four functionals, in PySCF (10 atoms): 973 s on 8 vCPUs (AMD EPYC).", "CCSD(T) in a triple-zeta basis, and MP2 in that and a quadruple-zeta one, in PySCF, 2 runs (5 to 10 atoms): 428 to 3,477 s each on 16 vCPUs (AMD EPYC).", "CCSD(T) in a triple-zeta basis, and MP2 in that and a quadruple-zeta one, in PySCF, 2 runs (5 atoms): 31 to 38 s each on 4 vCPUs (AMD EPYC).", "CCSD(T) in a triple-zeta basis, and MP2 in that and a quadruple-zeta one, in PySCF (5 atoms): 159 s on 8 vCPUs (AMD EPYC)."]}